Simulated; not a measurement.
{"property": "local vibrational modes of a defect", "host": "β-Ga₂O₃", "formula": "Ga2O3", "defect": "C on a site of O paired with C on a site of O", "symbol": "C_O–C_O", "charge": "-2", "space_group_of_the_host": "C2/m", "series": ["Local modes of C on a site of O paired with another defect, in β-Ga₂O₃", "Local modes of C_O–C_O in β-Ga₂O₃, by charge", "Local modes of C_O–C_O(-2) across hosts"], "method": "Every value is calculated by DFT, and not measured, in the plane-wave PAW program VASP 6.6.1, and is in the meta-GGA r²SCAN unless it's under another method's name. The cell has 80 sites, on the lattice of r²SCAN in our DFT code, with one mean-value k-point, a cutoff of 500 eV and the PAW files C_GW_new, Ga_d_GW and O_GW_new. Its charge has a uniform background, and its forces no correction for that. Each run began with a rough one in PBEsol, from neutral atoms, whose mismatch in charge can set off a BRMIX warning there. The form and spin that it starts from were the lowest at this charge in HSE06, in a search of many sites, shapes and spins in our DFT code, on an earlier build, in which this charge is stable for some Fermi levels. That leaves out states whose carrier spreads into the host's bands. Such a search misses a lower form in about 4% of cases. r²SCAN relaxed that start, and moved each light atom (C#2 and C#1) by ±0.02 Å along three axes. The other force constants began as the perfect supercell's in r²SCAN, with guessed springs for new bonds. Those that a local mode needs were then calculated, by further moves along it, until at least 95% of it lay along calculated moves. That analysis is by our own code. To compare methods, the screened hybrid HSE06 and the GGAs PBEsol and RPBE were each set to relax the defect in that cell, and to move it there along the highest of those modes, up to three (only the highest of a degenerate set), allowing for a small change in their shape. All keep that one lattice. Each method's own would change its values. There is no dispersion term, spin–orbit coupling, temperature or zero-point expansion of the lattice.", "lab_check": "For modes of heavier atoms, r²SCAN passed a check against 45 measured lines in semiconductors, with none in an oxide. It found no mode for one. Its harmonic values of the rest were 2.0% off on average and 9% at worst, and its changes between defects in one host were 8% off, with the right sign in 269 of the 270 that were over 3%. HSE06 was about 2% off, and PBEsol and RPBE 3 to 4% too low. Over both H and heavier atoms, 45 isotope shifts were 4.6% off. Most of the measured lines were read in abstracts, reviews and tables, and no mode in a gap of the host's bands was among them.", "known_error": "In 95 defects in oxides, nitrides and other crystals with wide gaps, a cell of about twice this size changed local modes by 0.5% on average and 2.6% at most, but for one that relaxed otherwise. A 2×2×2 k-mesh changed those of about 120 defects by 0.2% on average and 3% at most. Harder PAW files at 950 eV changed 115 defects' modes by 0.5% on average and 7% at most. Moving every atom changed three defects' by at most 0.2%. A mode near a band's edge can count as local in one cell and not in another, and one can be missed if it's weakly localised, above all in a gap, or if it lies mostly on a displaced neighbour. Under 1,000 cm⁻¹ HSE06's values, which come from its forces, are now and then rough. ", "definitions": "A local mode here lies outside the perfect crystal's phonon bands (over 1% above their top, or in a gap and 2.5% clear of them), and has at least 30% of its kinetic energy on the light atoms and their neighbours. The defect's other atoms may have modes of their own, which are given apart, and only where they were calculated and lie over 2% above the bands. The point group is that of the atoms within about 3 Å of the defect, to 0.05 Å. Modes that it makes degenerate are given as one, at their mean, since the cell's shape and its k-points can split them, and can lower the point group too. Wavenumbers are harmonic unless they're called anharmonic, and are for each element's commonest isotope. Whether a mode shows in infrared absorption or Raman scattering isn't calculated. A light atom's force constants and own wavenumbers are with every other atom held, along its three principal axes, and aren't lines of a spectrum. Its quartiles are those of the wavenumbers among which its kinetic energy along that axis is shared once all atoms move. Inside the host's bands these are rough, since they rest mostly on the perfect crystal's force constants, and are no sharp lines. A small v is a vacancy.", "structure_in_r²SCAN": {"shape": "One C lies 0.62 Å from a 3-fold site of O, with 1 C at 1.58 Å and 3 Ga at 1.91 to 1.96 Å. One C lies 0.62 Å from a 3-fold site of O, with 1 C at 1.58 Å and 3 Ga at 1.91 to 1.96 Å. Those two atoms are 1.58 Å apart.", "point_group": "Ci, but within 0.15 Å of C2h", "atoms_Å": {"C#1": "0.000 0.000 0.000", "C#2": "-0.417 -0.016 1.522", "Ga#3": "-0.868 -1.483 -0.839", "Ga#4": "0.450 1.466 2.361", "Ga#5": "-0.852 1.492 -0.842", "Ga#6": "0.435 -1.508 2.363", "Ga#7": "1.938 -0.002 -0.266", "Ga#8": "-2.355 -0.015 1.787"}, "largest_force_left_eV/Å": 0.009}, "electrons_in_r²SCAN": {"net_spin_μB": 0, "least_gap_within_one_spin_at_the_k_point_eV": 2.21, "energies_of_other_net_spins_above_it_unrelaxed_eV": {"2 μB": 2.47}}, "top_of_the_host's_phonon_bands_in_r²SCAN": "809 cm⁻¹, from the force constants of a perfect cell of 170 sites. Those lack the long-range field of the longest longitudinal optical waves, which may lie higher, or in a gap. Without that field a gap among the optical bands can also close, and a mode in it then isn't listed.", "local_modes": [{"r²SCAN_wavenumber_cm⁻¹": 902, "degeneracy": 1, "lies": "11% above the host's phonon bands", "motion": "It's shared by C#1 and C#2.", "shares_of_its_kinetic_energy": {"C#1": 0.49, "C#2": 0.49}, "moves_for_a_longest_of_1": {"C#1": "0.20 0.02 -0.98", "C#2": "-0.20 -0.02 0.98"}, "changes_of_bonds_with_those_moves": {"C#1–C#2": 1.99, "C#2–Ga#4": -0.35, "C#2–Ga#6": -0.39, "C#2–Ga#8": -0.35, "C#1–Ga#3": -0.35, "C#1–Ga#5": -0.39, "C#1–Ga#7": -0.35}, "isotopes_in_r²SCAN": [{"change": "¹³C in place of ¹²C at C#2 and C#1", "wavenumber_cm⁻¹": 867, "shift_cm⁻¹": -34.5}], "by_method_cm⁻¹": {"r²SCAN": 902, "HSE06": 940, "PBEsol": 928, "RPBE": 923}, "methods'_range_as_%_of_their_mean": 4.1}, {"r²SCAN_wavenumber_cm⁻¹": 858, "degeneracy": 1, "lies": "6% above the host's phonon bands, but so near them that the longest longitudinal optical waves, which the cell lacks, may reach it", "motion": "It's shared by C#1 and C#2.", "shares_of_its_kinetic_energy": {"C#1": 0.46, "C#2": 0.46}, "moves_for_a_longest_of_1": {"C#1": "-0.98 0.00 -0.19", "C#2": "0.98 0.00 0.19", "Ga#7": "0.07 0.00 -0.01", "Ga#8": "-0.07 0.00 0.01"}, "changes_of_bonds_with_those_moves": {"C#1–C#2": -0.15, "C#2–Ga#4": -0.57, "C#2–Ga#6": -0.57, "C#2–Ga#8": 1.01, "C#1–Ga#3": -0.57, "C#1–Ga#5": -0.57, "C#1–Ga#7": 1.01}, "isotopes_in_r²SCAN": [{"change": "¹³C in place of ¹²C at C#2 and C#1", "wavenumber_cm⁻¹": 827, "shift_cm⁻¹": -31.0}], "by_method_cm⁻¹": {"r²SCAN": 858, "HSE06": 859, "PBEsol": 832, "RPBE": 847}, "methods'_range_as_%_of_their_mean": 3.2}, {"r²SCAN_wavenumber_cm⁻¹": 826, "degeneracy": 1, "lies": "2% above the host's phonon bands, but so near them that the longest longitudinal optical waves, which the cell lacks, may reach it", "motion": "It's shared by C#1 and C#2.", "shares_of_its_kinetic_energy": {"C#1": 0.44, "C#2": 0.44}, "moves_for_a_longest_of_1": {"C#1": "0.01 1.00 0.02", "C#2": "-0.01 -1.00 -0.02", "Ga#3": "-0.03 -0.06 -0.03", "Ga#4": "0.03 0.06 0.03", "Ga#5": "0.03 -0.05 0.03", "Ga#6": "-0.03 0.05 -0.03"}, "changes_of_bonds_with_those_moves": {"C#2–Ga#4": 0.86, "C#2–Ga#6": -0.84, "C#1–Ga#3": 0.86, "C#1–Ga#5": -0.84}, "isotopes_in_r²SCAN": [{"change": "¹³C in place of ¹²C at C#2 and C#1", "no_value": "It then mixes with other modes, or no longer counts as local."}], "by_method_cm⁻¹": {"r²SCAN": 826, "HSE06": 833, "PBEsol": 805, "RPBE": 814}, "methods'_range_as_%_of_their_mean": 3.5}], "light_atoms_in_r²SCAN": [{"atom": "C#2", "neighbours_Å": {"C#1": 1.578, "Ga#4": 1.912, "Ga#6": 1.913, "Ga#8": 1.956}, "principal_axes": [{"axis": "-0.95 -0.01 -0.31", "force_constant_eV/Å²": 27.3, "own_wavenumber_cm⁻¹": 787, "quartiles_cm⁻¹": [780, 780, 860]}, {"axis": "0.00 -1.00 0.02", "force_constant_eV/Å²": 25.6, "own_wavenumber_cm⁻¹": 762, "quartiles_cm⁻¹": [780, 780, 830]}, {"axis": "-0.31 0.02 0.95", "force_constant_eV/Å²": 23.3, "own_wavenumber_cm⁻¹": 727, "quartiles_cm⁻¹": [540, 620, 900]}]}, {"atom": "C#1", "neighbours_Å": {"C#2": 1.578, "Ga#3": 1.912, "Ga#5": 1.913, "Ga#7": 1.956}, "principal_axes": [{"axis": "-0.95 -0.01 -0.31", "force_constant_eV/Å²": 27.3, "own_wavenumber_cm⁻¹": 787, "quartiles_cm⁻¹": [780, 780, 860]}, {"axis": "0.00 -1.00 0.02", "force_constant_eV/Å²": 25.6, "own_wavenumber_cm⁻¹": 762, "quartiles_cm⁻¹": [780, 780, 830]}, {"axis": "-0.31 0.02 0.95", "force_constant_eV/Å²": 23.3, "own_wavenumber_cm⁻¹": 727, "quartiles_cm⁻¹": [540, 620, 900]}]}], "bonds_by_method_Å": {"C#1–C#2": {"r²SCAN": 1.578, "HSE06": 1.573, "PBEsol": 1.563, "RPBE": 1.568}}, "host_crystal": {"primitive_cell_Å": ["0.0000 3.0398 0.0000", "-1.3888 0.0000 5.6410", "6.1283 -1.5199 0.0022"], "supercell_matrices": {"80 sites": [[-1, 1, -1], [2, 0, -1], [-3, -1, -1]]}}, "run_times": ["r²SCAN relaxation, force constants and local modes, in VASP, in the small cell (80 atoms): 3,703 s on 16 vCPUs (AMD EPYC).", "HSE06 relaxation and displacements, in VASP, in the small cell (80 atoms): 3,394 s on 32 vCPUs (AMD EPYC).", "PBEsol relaxation and displacements, in VASP, in the small cell (80 atoms): 635 s on 16 vCPUs (Intel Xeon).", "RPBE relaxation and displacements, in VASP, in the small cell (80 atoms): 716 s on 16 vCPUs (AMD EPYC).", "r²SCAN single point at another spin, in VASP, in the small cell (80 atoms): 312 s on 16 vCPUs (AMD EPYC)."]}